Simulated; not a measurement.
{"material": "I-4 Hg₂GeSe₄(001) on Fm-3m NaCl(100)", "family": "junctions of semiconductors and insulators", "design": {"substrate": "NaCl", "film": "Hg2GeSe4", "fit": 1}, "method": "One abrupt interface between two stoichiometric slabs in vacuum, at 0 K, with the film strained to the substrate. Indices are on the axes of each space group's standard setting. Each crystal was relaxed beforehand in r²SCAN+rVV10 in VASP. The learned potential PET-MAD ranked its faces and endings, and with D3 chose the arrangement, and but for magnetic metals and some other magnets set the film's thinning and inner displacements and each slab's far face, which DFT holds as they are. r²SCAN+rVV10 in our DFT code (PAW, 480 eV, dipole correction) relaxed up to 6 Å on each side of the interface, and the same atoms of each slab alone, for up to three pairs of endings. The values are those of the pair with the highest work of separation less the cost of its two cuts, which is the potential's less what the bare slabs gain in DFT. Band edges are those of the unstrained bulk crystals in HSE06, plus any spin–orbit shift from r²SCAN in VASP, lined up by the atoms' potentials in each slab's middle, and followed to the interface along any field there.", "check_against_measurements": {"summary": "The valence offsets were compared with published measurements on 103 pairs, whatever face was measured, and the conduction offsets on 40, many of them derived from measured gaps. They were 0.91 and 0.93 eV off (root mean square). Half of the valence offsets were within 0.38 eV, but 19 missed by over 1 eV, and the worst by 3.9 eV. Sorted afterwards, those with a face that is said to be made neutral by a partly filled plane, or with a warning of a field, did no better than predicting no change, and those with a gap of over 6 eV were about 1.2 eV off. The work and the dipole are unchecked. About a fifth of the library was added after this comparison: most of its magnets, ordered alloys and semimetals, every crystal of over 24 atoms, and those with Pr, Nd or a noble gas.", "properties": {"valence offset": {"bar": "missed, with a mean error in a change of 0.92 eV, against a bar of 0.35 and 1.76 for predicting no change", "least_change_taken_as_resolved": "0.95 eV"}, "conduction offset": {"bar": "missed, with a mean error in a change of 0.70 eV, against a bar of 0.35 and 1.42 for predicting no change", "least_change_taken_as_resolved": "0.95 eV"}}}, "known_limit": "Our DFT code often warns that a k-mesh, which is shifted off Γ, lacks the crystal's symmetry. For 107 bulk crystals with that warning, the HSE06 gaps were within 0.1 eV of VASP's. Its effect on the slabs is untested.", "warnings": ["Nothing tests how far the two crystals would react in time, or whether this interface could be grown. Other faces, endings or oxygen contents can give very different values."], "caution": "Some of these results are doubtful; see the notes after them.", "substrate": {"formula": "NaCl", "space_group": "Fm-3m", "lattice_lengths_A": [5.551, 5.551, 5.551], "face": "(100)", "cells_in_the_ending": 1, "outer_planes_before_relaxing": "NaCl, NaCl at 2.8 Å", "on_the_relaxed_bare_face": "each element's outermost atom lies at a depth of 0.0 Å for Cl and 0.1 Å for Na", "hse06_gap_eV": 6.69, "r2scan_rvv10_gap_without_spin_orbit_coupling_eV": 6.02, "spin_orbit_coupling_included": false, "bare_ionisation_energy_eV": 7.54, "bare_electron_affinity_eV": 0.86}, "film": {"formula": "Hg2GeSe4", "space_group": "I-4", "lattice_lengths_A": [5.728, 5.728, 11.331], "face": "(001)", "cells_in_the_ending": 2, "outer_planes_before_relaxing": "Hg, Se₄ at 1.3 Å, Hg₂Ge₂ at 2.8 Å", "on_the_relaxed_bare_face": "each element's outermost atom lies at a depth of 0.0 Å for Hg, 0.1 Å for Se and 1.7 Å for Ge", "note": "The lattice lengths are the unstrained crystal's, and the bare levels the strained film's.", "hse06_gap_eV": 1.12, "r2scan_rvv10_gap_without_spin_orbit_coupling_eV": 0.77, "spin_orbit_coupling_included": true, "bare_ionisation_energy_eV": 5.68, "bare_electron_affinity_eV": 4.56}, "fit": "2 cells of Hg₂GeSe₄(001) on 4 of NaCl(100), with [100] along [001], in 61.6 Å² and 112 atoms; the film is strained by −3.1% and −3.1% in the plane and +4.1% along its normal", "values": {"valence_offset_eV": 2.3, "conduction_offset_eV": -3.26, "work_of_separation_J_per_m2": 0.32, "shortest_distance_across_A": 3.01, "interface_dipole_eV": 0.44, "alignment": "straddling (type I), with the lower conduction edge in Hg₂GeSe₄ and the higher valence edge in Hg₂GeSe₄"}, "standard_errors": {}, "definitions": {"valence_offset_eV": "The film's valence edge less the substrate's.", "conduction_offset_eV": "The film's conduction edge less the substrate's.", "work_of_separation_J_per_m2": "The energy to part the interface into two relaxed slabs, with the film still strained.", "shortest_distance_across_A": "The shortest distance between an atom of the substrate and one of the film.", "interface_dipole_eV": "How far joining raises the film's levels against the substrate's, from where a common vacuum level puts them."}, "search": ["the learned potential PET-MAD, with D3's dispersion, relaxed 32 placings, and has a work of separation of 0.34 J/m² for this one", "NaCl ends, before relaxing and in one cell of its face, in NaCl, NaCl at 2.8 Å", "Hg₂GeSe₄(001) is made neutral by a partly filled outer plane, and ends, before relaxing and in 2 cells of its face, in Hg, Se₄ at 1.3 Å, Hg₂Ge₂ at 2.8 Å"], "other_endings": [], "bonding": "shortest distance across 3.01 Å (Se–Na, the film's atom first); contacts within 1.17 times their covalent radii and 0.7 Å of both atoms' shortest: Se–Na 6.5 per nm² at 3.01–3.24 Å, Hg–Na 1.6 per nm² at 3.37 Å", "structure": {"cell_A": [[3.925, 3.925, 0.0], [-7.851, 7.851, 0.0], [0.0, 0.0, 53.76]], "symbols": "Na Cl Na Cl Na Cl Na Cl Na Cl Na Cl Na Cl Na Cl Na Cl Na Cl Na Cl Na Cl Na Cl Na Cl Na Cl Na Cl Na Cl Na Cl Na Cl Na Cl Na Cl Na Cl Na Cl Na Cl Na Cl Na Cl Na Cl Na Cl Hg Se Se Se Se Hg Ge Hg Ge Se Se Se Se Hg Hg Se Se Se Se Hg Ge Hg Ge Se Se Se Se Hg Hg Se Se Se Se Hg Ge Hg Ge Se Se Se Se Hg Hg Se Se Se Se Hg Ge Hg Ge Se Se Se Se Hg", "substrate_atoms": 56, "positions_from_the_learned_potential_A": [[-3.92, 3.92, 6.61], [-1.96, 5.89, 6.51], [-1.95, 5.89, 9.32], [-3.92, 7.85, 9.35], [-3.93, 3.93, 12.12], [-1.96, 5.89, 12.12], [-1.96, 5.89, 14.9], [-0.0, 3.93, 14.9], [-3.93, 3.93, 17.67], [-1.96, 5.89, 17.67], [-1.96, 5.87, 20.47], [-0.01, 7.86, 20.47], [0.04, 7.8, 23.25], [-1.99, 5.91, 23.24], [-3.92, 7.85, 6.61], [-5.89, 5.89, 6.51], [-5.88, 5.89, 9.32], [-7.85, 7.85, 9.35], [-3.93, 7.85, 12.12], [-1.96, 9.81, 12.12], [-1.96, 9.81, 14.9], [-0.0, 7.85, 14.9], [-3.93, 7.85, 17.67], [-1.96, 9.81, 17.67], [-1.99, 9.77, 20.45], [-3.96, 7.83, 20.43], [-3.98, 7.71, 23.1], [-2.07, 9.76, 23.3], [-7.85, 7.85, 6.61], [-5.89, 9.81, 6.51], [-5.88, 9.82, 9.32], [0.0, 3.92, 9.35], [0.0, 0.0, 12.12], [1.96, 1.96, 12.12], [1.96, 1.96, 14.9], [-3.93, 7.85, 14.9], [0.0, 0.0, 17.67], [1.96, 1.96, 17.67], [1.98, 1.99, 20.46], [-7.81, 7.86, 20.44], [0.05, 0.12, 23.14], [-5.78, 9.85, 23.34], [0.0, 3.92, 6.61], [-1.96, 1.96, 6.51], [-1.95, 1.97, 9.32], [-3.92, 3.92, 9.35], [0.0, 3.93, 12.12], [1.96, 5.89, 12.12], [-1.96, 1.96, 14.9], [3.93, 3.93, 14.9], [0.0, 3.93, 17.67], [1.96, 5.89, 17.67], [-1.96, 1.97, 20.46], [0.02, 3.92, 20.47], [-0.03, 3.98, 23.27], [-1.93, 1.94, 23.2], [0.0, 5.74, 47.25], [-2.46, 5.87, 46.97], [-1.89, 9.42, 47.11], [1.87, 2.05, 47.1], [-1.47, 1.69, 46.96], [-5.88, 7.7, 45.71], [-2.1, 7.81, 45.49], [-1.96, 3.78, 45.19], [2.1, 3.67, 45.48], [-3.85, 7.99, 43.93], [-0.31, 7.39, 43.94], [0.31, 4.1, 43.93], [-4.0, 11.34, 43.93], [-3.92, 5.74, 42.56], [0.0, 1.82, 42.56], [-2.24, 9.85, 41.13], [-5.61, 9.49, 41.13], [1.69, 5.92, 41.13], [-1.68, 5.56, 41.13], [1.98, 3.78, 39.58], [-5.88, 7.71, 39.59], [-1.95, 7.7, 39.58], [-1.96, 3.78, 39.59], [-7.65, 8.01, 38.04], [-4.11, 7.41, 38.05], [-3.73, 4.08, 38.04], [-0.18, 3.48, 38.05], [-3.92, 9.67, 36.66], [0.0, 5.74, 36.66], [1.69, 1.99, 35.23], [2.24, 5.56, 35.23], [-2.24, 5.92, 35.23], [-1.68, 9.49, 35.23], [-1.95, 3.78, 33.68], [1.97, 3.78, 33.7], [-5.87, 7.7, 33.68], [-1.96, 7.71, 33.7], [0.2, 4.08, 32.15], [-4.11, 11.34, 32.16], [-3.73, 8.01, 32.15], [-0.18, 7.41, 32.16], [0.04, 1.81, 30.76], [-3.94, 5.74, 30.77], [1.71, 6.01, 29.4], [-1.7, 5.49, 29.39], [-2.28, 9.85, 29.34], [-5.55, 9.51, 29.34], [-1.74, 7.64, 27.93], [-1.96, 3.78, 27.72], [1.74, 3.88, 27.93], [-5.87, 7.71, 27.83], [-3.75, 3.85, 26.25], [-0.17, 3.65, 26.25], [0.15, 0.34, 26.33], [-4.06, 7.23, 26.31], [-3.92, 9.68, 25.83]], "relaxed_positions_A": [[-3.92, 3.92, 6.61], [-1.96, 5.89, 6.51], [-1.95, 5.89, 9.32], [-3.92, 7.85, 9.35], [-3.93, 3.93, 12.12], [-1.96, 5.89, 12.12], [-1.96, 5.89, 14.9], [0.0, 3.93, 14.9], [-3.93, 3.93, 17.67], [-1.96, 5.89, 17.67], [-1.96, 5.87, 20.47], [-0.01, 7.86, 20.47], [0.04, 7.8, 23.25], [-1.99, 5.91, 23.24], [-3.92, 7.85, 6.61], [-5.89, 5.89, 6.51], [-5.88, 5.89, 9.32], [-7.85, 7.85, 9.35], [-3.93, 7.85, 12.12], [-1.96, 9.81, 12.12], [-1.96, 9.81, 14.9], [0.0, 7.85, 14.9], [-3.93, 7.85, 17.67], [-1.96, 9.81, 17.67], [-1.99, 9.77, 20.45], [-3.96, 7.83, 20.43], [-3.98, 7.71, 23.1], [-2.07, 9.76, 23.3], [-7.85, 7.85, 6.61], [-5.89, 9.81, 6.51], [-5.88, 9.82, 9.32], [0.0, 3.92, 9.35], [0.0, 0.0, 12.12], [1.96, 1.96, 12.12], [1.96, 1.96, 14.9], [-3.93, 7.85, 14.9], [0.0, 0.0, 17.67], [1.96, 1.96, 17.67], [1.98, 1.99, 20.46], [-7.81, 7.86, 20.44], [0.05, 0.12, 23.14], [-5.78, 9.85, 23.34], [0.0, 3.92, 6.61], [-1.96, 1.96, 6.51], [-1.95, 1.97, 9.32], [-3.92, 3.92, 9.35], [0.0, 3.93, 12.12], [1.96, 5.89, 12.12], [-1.96, 1.96, 14.9], [3.93, 3.93, 14.9], [0.0, 3.93, 17.67], [1.96, 5.89, 17.67], [-1.96, 1.97, 20.46], [0.02, 3.92, 20.47], [-0.03, 3.98, 23.27], [-1.93, 1.94, 23.2], [0.0, 5.74, 47.25], [-2.46, 5.87, 46.97], [-1.89, 9.42, 47.11], [1.87, 2.05, 47.1], [-1.47, 1.69, 46.96], [-5.88, 7.7, 45.71], [-2.1, 7.81, 45.49], [-1.96, 3.78, 45.19], [2.1, 3.67, 45.48], [-3.85, 7.99, 43.93], [-0.31, 7.39, 43.94], [0.31, 4.1, 43.93], [-4.0, 11.34, 43.93], [-3.92, 5.74, 42.56], [0.0, 1.82, 42.56], [-2.24, 9.85, 41.13], [-5.61, 9.49, 41.13], [1.69, 5.92, 41.13], [-1.68, 5.56, 41.13], [1.98, 3.78, 39.58], [-5.88, 7.71, 39.59], [-1.95, 7.7, 39.58], [-1.96, 3.78, 39.59], [-7.65, 8.01, 38.04], [-4.11, 7.41, 38.05], [-3.73, 4.08, 38.04], [-0.18, 3.48, 38.05], [-3.92, 9.67, 36.66], [0.0, 5.74, 36.66], [1.69, 1.99, 35.23], [2.24, 5.56, 35.23], [-2.24, 5.92, 35.23], [-1.68, 9.49, 35.23], [-1.95, 3.78, 33.68], [1.97, 3.78, 33.7], [-5.87, 7.7, 33.68], [-1.96, 7.71, 33.7], [0.2, 4.08, 32.15], [-4.11, 11.34, 32.16], [-3.73, 8.01, 32.15], [-0.18, 7.41, 32.16], [0.04, 1.81, 30.76], [-3.94, 5.74, 30.77], [1.71, 6.01, 29.4], [-1.7, 5.49, 29.39], [-2.28, 9.85, 29.34], [-5.55, 9.51, 29.34], [-1.74, 7.64, 27.93], [-1.96, 3.78, 27.72], [1.74, 3.88, 27.93], [-5.87, 7.71, 27.83], [-3.75, 3.85, 26.25], [-0.17, 3.65, 26.25], [0.15, 0.34, 26.33], [-4.06, 7.23, 26.31], [-3.92, 9.68, 25.83]], "largest_force_eV_per_A": 0.076}, "notes_on_the_results": {"warnings": ["Hg₂GeSe₄'s bare levels, and so the dipole, are those of its partly filled plane, and may be far from a real surface's. So may the line-up, where the crystals hardly bond."]}, "run_times": ["structure search with the learned potential PET-MAD and D3 (112 atoms): 173 s on 16 vCPUs (AMD EPYC).", "r²SCAN+rVV10 potentials and edges of a bulk crystal in our DFT code, 2 runs (2 to 7 atoms): 4 to 12 s each on 16 vCPUs (AMD EPYC).", "HSE06 band edges of a bulk crystal in our DFT code, 2 runs (2 to 7 atoms): 5 to 19 s each on 16 vCPUs (AMD EPYC, Intel Xeon).", "r²SCAN+rVV10 relaxation of a slab in our DFT code, 3 runs (56 to 112 atoms): 23 to 144 s each on 16 vCPUs (AMD EPYC, Intel Xeon).", "r²SCAN+rVV10 single point of a slab in our DFT code, 3 runs (56 to 112 atoms): 21 to 112 s each on 16 vCPUs (AMD EPYC, Intel Xeon)."]}